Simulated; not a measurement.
{"formula": "Ag4PoSe", "space_group": "Amm2", "property": "orbital make-up of the electronic states", "method": {"name": "r²SCAN, with Löwdin's projections of the states", "program": "our DFT code", "known_error": "In our tests on 61 crystals, our DFT code and VASP agreed within 0.05 eV on a centre and 1 point on a share nine times in ten, but another choice of orbitals often changes a share by 10 to 60% of itself, and typically moves a centre by 0.1 eV, or by 0.3 for an early metal's d and 0.7 for a metal's p."}, "notes": ["Our DFT code projects the states on free atoms' orbitals, made orthogonal by Löwdin's method, and our own script averages over energy, so counts and shares are approximate.", "A shell's centre is the mean energy of the middle 80% of its filled states, over all its element's atoms, and its marks are the means around their 10% and 90% points. Its count includes its share of the bonds, so a formally empty shell has one too.", "Energies are from the Fermi level, and states are counted down to −12 eV, or −17 for Po 6p and Se 4p. A shell may have gaps between its marks, so its centre is a mean and needn't be a level. Weight in a distant band can pull a mark far out, and the centre too.", "Densities of states are of both spins, and are converged to about 5%, except beside narrow peaks and in dips. Those at the Fermi level are averaged over about 0.1 eV, so beside a steep edge they take in its tail.", "The rest of the states lies in shells that aren't named, such as most elements' outer s, or in no orbital, as between the atoms. Most metals' empty p shells aren't projected on, so their neighbours' counts and shares take in part of that weight.", "These states are calculated without spin–orbit coupling, which would split Po 6p and Se 4p.", "The remaining notes are on the crystal's structure and ground state.", "Nearly all the compounds of Po from which the hull is built are copies of like elements' compounds, so a missing competing phase is likelier than usual.", "r²SCAN puts Cu's and Ag's filled d levels too high, so such a compound's gap is typically 0.6 to 1.1 eV too narrow, and can close."], "structure": {"cell": {"a": 6.705, "b": 7.195, "c": 5.825}, "sites": [["Ag", "8f", 0.2748, 0.1977, 0], ["Po", "2a", 0, 0, 0.3132], ["Se", "2b", 0.5, 0, 0.6806]], "relaxed_in": "r²SCAN", "starting_structure": "a guess, made by putting other elements into another crystal's structure, with its cell estimated from like compounds, by learned potentials and a fit to DFT's volumes"}, "values": {"filled_shells": {"Ag 4d": {"electrons_per_atom": 9.9, "centre_eV": -4.31, "lower_mark_eV": -5.4, "upper_mark_eV": -3.0}, "Po 6p": {"electrons_per_atom": 4.7, "centre_eV": -2.8, "lower_mark_eV": -5.5, "upper_mark_eV": -0.5}, "Se 4p": {"electrons_per_atom": 4.9, "centre_eV": -3.45, "lower_mark_eV": -5.8, "upper_mark_eV": -0.9}}, "states_at_the_fermi_level_per_eV_per_atom": 0.013, "mean_states_per_eV_per_atom_in_ranges_from_the_fermi_level": {"−1.5 to 0 eV": 0.42, "−0.3 to 0 eV": 0.15, "0 to 0.3 eV": 0.01, "0 to 1.5 eV": 0.13}, "shares_at_the_fermi_level_percent": {"Po 6p": 39, "Se 4p": 36, "Ag 4d": 19, "the rest": 6}, "states_at_the_fermi_level_per_eV_per_atom_of_its_element": {"Ag 4d": 0.004, "Po 6p": 0.03, "Se 4p": 0.027}}, "ground_state": {"method": "r²SCAN", "program": "our DFT code", "energy_above_hull_meV_per_atom": 43, "magnetic_order": "none"}, "notes_on_the_results": {"notes": ["Within 1.5 eV of the Fermi level the density of states, per eV and atom and averaged over about 0.1 eV, is highest (0.64) at the lower end of that range. Within 1.5 eV of the Fermi level it is lowest (0.007) at +0.05 eV."]}, "run_times": {"this_property": ["Our DFT code, r²SCAN single point with density of states (6 atoms, 245 k-points, 2,250-point k-mesh for the density of states): 50 s on 16 vCPUs (Intel Xeon)."]}}